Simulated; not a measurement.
{"property": "wetting of a surface by a metal: the energies of its first pseudomorphic layers", "metal": "Pt", "substrate": "Pd(110)", "series": ["Whole layers on Pd(110), by the metal", "Whole layers of Pt, by the substrate"], "slab": "The slab was cut from the bulk crystal, and its lowest 3 atoms are held. Its cell has 11 atoms.", "method": "Plane-wave PAW DFT, with a dipole correction, a 17×12 k-mesh shifted off Γ and 0.15 eV of Gaussian smearing, from which the energies are extrapolated to none. r²SCAN+rVV10 (cutoff 570 eV) chose the structures. PBEsol (420 eV), rev-vdW-DF2 (420 eV) and RPBE (420 eV) relaxed those again wherever they give a value, with no wider search. Each of these has its own lattice constant. In the DFT code each final energy had a search for lower electronic states with collinear spins, which doesn't try every magnetic order. There is no spin–orbit, zero-point or thermal term, and no vibrations were calculated. The free atom is in each method's lowest state, which needn't be the real atom's.", "search": "Each layer has one atom in the face's smallest cell. It was relaxed from each deep hollow of the best stack so far. The stacks of two and three were also built whole on the clean slab, with each layer in either of its two deepest places, and relaxed. Each method then relaxed the best again from a shifted start with no symmetry, while the other places may be saddles. The buried layer began as the first, with its atom and the substrate's top one swapped. The face's smallest cell allows nothing with a longer period, such as a slightly denser or looser layer, a dislocation, a ripple, or an alloy or antiferromagnetic order within a layer, any of which could lie lower. The clean face is unreconstructed too, which favours wetting where the real one reconstructs.", "definitions": "A layer's energy is the best stack's with it less the best without it, for each atom, over the unstrained bulk metal. If the first is negative, a whole layer is lower than large islands on this bare surface, so the metal wets it in equilibrium. If it's positive, this pseudomorphic layer alone doesn't wet.", "known_errors": "This method missed our own mark against measurements. In r²SCAN+rVV10 the first layer's sign gave the observed growth in 29 of 35 pairs, and wrongly said 'wets' in 1 and 'does not wet' in 5, while guessing that metals alone are wetted gets 29. Most of the latter misses are cobalt's. Real growth needn't be in equilibrium, and no nitride or carbide was among those pairs. On twelve of their own faces, metals' layers, which should be zero, were within 0.04 eV of it (about 1% of their cohesive energies). The smallest cell can hold a layer that isn't stable. ", "doubts": ["Some of these results are doubtful; see the notes after them."], "layers'_energies_over_the_bulk_metal_eV": {"layer 1": {"r²SCAN+rVV10": 0.22, "PBEsol": 0.2, "rev-vdW-DF2": 0.19, "RPBE": 0.21}, "layer 2": {"r²SCAN+rVV10": -0.05, "PBEsol": -0.08, "rev-vdW-DF2": -0.07, "RPBE": -0.07}, "layer 3": {"r²SCAN+rVV10": 0.01, "PBEsol": 0.0, "rev-vdW-DF2": 0.0, "RPBE": 0.01}}, "agreement_on_the_sign": {"layer 1": "all 4 methods agree", "layer 2": "all 4 methods agree", "layer 3": "too close to tell, as a value is within 0.04 eV of zero"}, "first_layer's_change_of_the_surface_energy_J_per_m2": {"r²SCAN+rVV10": 0.32, "PBEsol": 0.31, "rev-vdW-DF2": 0.28, "RPBE": 0.3}, "first_layer's_binding_against_free_atoms_eV": {"r²SCAN+rVV10": 5.89, "PBEsol": 6.21, "rev-vdW-DF2": 5.71, "RPBE": 4.62}, "first_layer_buried_under_the_substrate's_top_layer_over_lying_on_it_eV": {"r²SCAN+rVV10": -0.3, "PBEsol": -0.32, "rev-vdW-DF2": -0.29, "RPBE": -0.28}, "free_atom's_unpaired_electrons": {"r²SCAN+rVV10": 2.0, "PBEsol": 2.0, "rev-vdW-DF2": 2.0, "RPBE": 2.0}, "bulk_metal_cohesive_energy_eV": {"r²SCAN+rVV10": 6.11, "PBEsol": 6.41, "rev-vdW-DF2": 5.9, "RPBE": 4.83}, "in_r²SCAN+rVV10": {"surface_cell_ang": [[2.751, 0.0], [0.0, 3.89]], "bulk_metal": "fcc, with a = 3.926 Å", "principal_strains_of_the_layers_percent": {"against its own fcc (110)": [-0.9, -0.9]}, "clean_slab": {"work_function_eV": 4.79}, "with 1 layer": {"neighbours_beneath_from_the_first_layer_up": ["5 Pd at 2.67 Å, and straight above Pd at a depth of 2.67 Å"], "bader_charges_from_the_first_layer_up_e": [-0.14], "Hirshfeld_moments_from_the_first_layer_up_muB": [0.61], "top_layer's_d_band_centre_within_-10_to_8_eV_of_the_Fermi_level_eV": -2.14, "work_function_eV": 5.33, "atoms_ang": ["Pd 0.000 0.000 2.000", "Pd 1.376 1.945 3.376", "Pd 0.000 0.000 4.751", "Pd 1.376 1.945 6.140", "Pd 0.000 0.000 7.509", "Pd 1.376 1.945 8.892", "Pd 0.000 0.000 10.266", "Pd 1.376 1.945 11.652", "Pd 0.000 0.000 13.018", "Pd 1.376 1.945 14.386", "Pd 0.000 0.000 15.855", "Pt 1.376 1.945 17.051"]}, "with 2 layers": {"neighbours_beneath_from_the_first_layer_up": ["4 Pd at 2.82 Å and 1 Pd at 2.87 Å, and straight above Pd at a depth of 2.87 Å", "4 Pt at 2.66 Å and 1 Pd at 2.69 Å, and straight above Pd at a depth of 2.69 Å"], "bader_charges_from_the_first_layer_up_e": [-0.05, -0.04], "Hirshfeld_moments_from_the_first_layer_up_muB": [0.33, 0.43], "top_layer's_d_band_centre_within_-10_to_8_eV_of_the_Fermi_level_eV": -2.35, "work_function_eV": 5.43, "atoms_ang": ["Pd 0.000 0.000 2.000", "Pd 1.376 1.945 3.376", "Pd 0.000 0.000 4.751", "Pd 1.376 1.945 6.142", "Pd 0.002 0.000 7.507", "Pd 1.378 1.945 8.892", "Pd 0.004 0.000 10.268", "Pd 1.380 1.945 11.642", "Pd 0.005 0.000 13.023", "Pd 1.381 1.945 14.397", "Pd 0.006 0.000 15.754", "Pt 1.380 1.945 17.265", "Pt 2.755 3.890 18.442"]}, "with 3 layers": {"neighbours_beneath_from_the_first_layer_up": ["1 Pd at 2.74 Å and 4 Pd at 2.75 Å, and straight above Pd at a depth of 2.74 Å", "4 Pt at 2.81 Å and 1 Pd at 2.86 Å, and straight above Pd at a depth of 2.86 Å", "4 Pt at 2.68 Å and 1 Pt at 2.71 Å, and straight above Pt at a depth of 2.71 Å"], "bader_charges_from_the_first_layer_up_e": [-0.07, 0.02, -0.03], "Hirshfeld_moments_from_the_first_layer_up_muB": [0.34, 0.23, 0.35], "top_layer's_d_band_centre_within_-10_to_8_eV_of_the_Fermi_level_eV": -2.33, "work_function_eV": 5.38, "atoms_ang": ["Pd 0.000 0.000 2.000", "Pd 1.376 1.945 3.376", "Pd 0.000 0.000 4.751", "Pd 1.376 1.945 6.142", "Pd 0.000 0.000 7.509", "Pd 1.376 1.945 8.890", "Pd 0.001 0.000 10.269", "Pd 1.376 1.945 11.649", "Pd 0.001 0.000 13.017", "Pd 1.377 1.945 14.405", "Pd 0.001 0.000 15.778", "Pt 1.377 1.945 17.146", "Pt 2.752 3.890 18.634", "Pt 4.128 5.836 19.852"]}, "with the buried layer": {"top_atoms_ang": ["Pd 0.000 0.000 13.016", "Pd 1.376 1.945 14.395", "Pt 0.000 0.000 15.828", "Pd 1.376 1.945 17.096"]}}, "notes_on_the_results": {"doubts": ["The program questioned the state or energy of the stack of 1 in r²SCAN+rVV10 (unconfirmed_state), the stack of 1 in RPBE (unconfirmed_state), the stack of 2 in RPBE (unconfirmed_state), the stack of 3 in r²SCAN+rVV10 (unconfirmed_state), the stack of 3 in RPBE (unconfirmed_state), the buried layer in r²SCAN+rVV10 (unconfirmed_state), the buried layer in RPBE (unconfirmed_state), the clean slab in r²SCAN+rVV10 (unconfirmed_state), the free atom in PBEsol (fractionally_occupied_shell), the free atom in rev-vdW-DF2 (fractionally_occupied_shell) and the clean slab in RPBE (unconfirmed_state).", "The clean slab is magnetic in r²SCAN+rVV10 and RPBE, which may be an artefact, and the energies there include whatever of that magnetism the metal quenches."]}, "run_times": ["r²SCAN+rVV10 relaxation of a bulk metal in the DFT code, 2 runs (1 atoms): 9 to 10 s each on 8 vCPUs (AMD EPYC).", "r²SCAN+rVV10 relaxation of a clean slab (11 atoms): 249 s on 16 vCPUs (AMD EPYC).", "r²SCAN+rVV10 relaxation of whole layers, with the search for lower states, in the DFT code, 17 runs (12 to 14 atoms): 526 to 2,164 s each on 8 vCPUs (AMD EPYC, AMD EPYC 9755, Intel Xeon).", "r²SCAN+rVV10 relaxation of whole layers from a shifted start, with no symmetry, in the DFT code, 5 runs (12 to 14 atoms): 272 to 569 s each on 8 vCPUs (AMD EPYC).", "PBEsol relaxation of a bulk metal in the DFT code, 2 runs (1 atoms): 7 s each on 8 vCPUs (AMD EPYC).", "PBEsol relaxation of a clean slab (11 atoms): 46 s on 16 vCPUs (AMD EPYC).", "PBEsol relaxation of whole layers, with the search for lower states, in the DFT code, 4 runs (12 to 14 atoms): 146 to 195 s each on 8 vCPUs (AMD EPYC).", "PBEsol relaxation of whole layers from a shifted start, with no symmetry, in the DFT code, 4 runs (12 to 14 atoms): 78 to 92 s each on 8 vCPUs (AMD EPYC, Intel Xeon).", "rev-vdW-DF2 relaxation of a bulk metal in the DFT code, 2 runs (1 atoms): 9 s each on 8 vCPUs (AMD EPYC).", "rev-vdW-DF2 relaxation of a clean slab (11 atoms): 37 s on 16 vCPUs (AMD EPYC).", "rev-vdW-DF2 relaxation of whole layers, with the search for lower states, in the DFT code, 4 runs (12 to 14 atoms): 201 to 280 s each on 8 vCPUs (AMD EPYC).", "rev-vdW-DF2 relaxation of whole layers from a shifted start, with no symmetry, in the DFT code, 4 runs (12 to 14 atoms): 85 to 119 s each on 8 vCPUs (AMD EPYC).", "RPBE relaxation of a bulk metal in the DFT code, 2 runs (1 atoms): 8 to 12 s each on 8 vCPUs (AMD EPYC).", "RPBE relaxation of a clean slab (11 atoms): 29 s on 16 vCPUs (AMD EPYC).", "RPBE relaxation of whole layers, with the search for lower states, in the DFT code, 4 runs (12 to 14 atoms): 232 to 331 s each on 8 vCPUs (AMD EPYC).", "RPBE relaxation of whole layers from a shifted start, with no symmetry, in the DFT code, 4 runs (12 to 14 atoms): 130 to 295 s each on 8 vCPUs (AMD EPYC).", "r²SCAN+rVV10 single point of a clean slab, with the search for lower states, in the DFT code (11 atoms): 228 s on 16 vCPUs (AMD EPYC).", "r²SCAN+rVV10 states of a free atom in the DFT code (1 atoms): 323 s on 8 vCPUs (AMD EPYC).", "PBEsol single point of a clean slab, with the search for lower states, in the DFT code (11 atoms): 67 s on 16 vCPUs (AMD EPYC).", "PBEsol states of a free atom in the DFT code (1 atoms): 16 s on 8 vCPUs (AMD EPYC).", "rev-vdW-DF2 single point of a clean slab, with the search for lower states, in the DFT code (11 atoms): 74 s on 16 vCPUs (AMD EPYC).", "rev-vdW-DF2 states of a free atom in the DFT code (1 atoms): 41 s on 8 vCPUs (AMD EPYC).", "RPBE single point of a clean slab, with the search for lower states, in the DFT code (11 atoms): 130 s on 16 vCPUs (AMD EPYC).", "RPBE states of a free atom in the DFT code (1 atoms): 24 s on 8 vCPUs (AMD EPYC)."]}